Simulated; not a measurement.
{"material": "C2/m Sb₂AsS₂(20-1) on P4mm BaTiO₃(110)", "family": "junctions of semiconductors and insulators", "design": {"substrate": "BaTiO3", "film": "Sb2AsS2", "fit": 1}, "method": "One abrupt interface between two stoichiometric slabs in vacuum, at 0 K, with the film strained to the substrate. Indices are on the axes of each space group's standard setting. Each crystal was relaxed beforehand in r²SCAN+rVV10 in VASP. The learned potential PET-MAD ranked its faces and endings, and with D3 chose the arrangement, and but for magnetic metals and some other magnets set the film's thinning and inner displacements and each slab's far face, which DFT holds as they are. r²SCAN+rVV10 in our DFT code (PAW, 480 eV, dipole correction) relaxed up to 6 Å on each side of the interface, and the same atoms of each slab alone, for up to three pairs of endings. The values are those of the pair with the highest work of separation less the cost of its two cuts, which is the potential's less what the bare slabs gain in DFT. Band edges are those of the unstrained bulk crystals in HSE06, plus any spin–orbit shift from r²SCAN in VASP, lined up by the atoms' potentials in each slab's middle, and followed to the interface along any field there.", "check_against_measurements": {"summary": "The valence offsets were compared with published measurements on 103 pairs, whatever face was measured, and the conduction offsets on 40, many of them derived from measured gaps. They were 0.91 and 0.93 eV off (root mean square). Half of the valence offsets were within 0.38 eV, but 19 missed by over 1 eV, and the worst by 3.9 eV. Sorted afterwards, those with a face that is said to be made neutral by a partly filled plane, or with a warning of a field, did no better than predicting no change, and those with a gap of over 6 eV were about 1.2 eV off. The work and the dipole are unchecked. About a fifth of the library was added after this comparison: most of its magnets, ordered alloys and semimetals, every crystal of over 24 atoms, and those with Pr, Nd or a noble gas.", "properties": {"valence offset": {"bar": "missed, with a mean error in a change of 0.92 eV, against a bar of 0.35 and 1.76 for predicting no change", "least_change_taken_as_resolved": "0.95 eV"}, "conduction offset": {"bar": "missed, with a mean error in a change of 0.70 eV, against a bar of 0.35 and 1.42 for predicting no change", "least_change_taken_as_resolved": "0.95 eV"}}}, "known_limit": "Our DFT code often warns that a k-mesh, which is shifted off Γ, lacks the crystal's symmetry. For 107 bulk crystals with that warning, the HSE06 gaps were within 0.1 eV of VASP's. Its effect on the slabs is untested.", "warnings": ["Nothing tests how far the two crystals would react in time, or whether this interface could be grown. Other faces, endings or oxygen contents can give very different values."], "caution": "Some of these results are doubtful; see the notes after them.", "substrate": {"formula": "BaTiO3", "space_group": "P4mm", "lattice_lengths_A": [3.976, 3.976, 4.038], "face": "(110)", "cells_in_the_ending": 1, "outer_planes_before_relaxing": "O, BaTiO at 1.4 Å, O₂ at 2.8 Å (the cut goes through a plane of O₂, and leaves it partly filled, with O)", "on_the_relaxed_bare_face": "each element's outermost atom lies at a depth of 0.0 Å for O, 1.0 Å for Ba and 1.2 Å for Ti", "hse06_gap_eV": 3.28, "r2scan_rvv10_gap_without_spin_orbit_coupling_eV": 2.21, "spin_orbit_coupling_included": true, "bare_ionisation_energy_eV": 6.91, "bare_electron_affinity_eV": 3.62}, "film": {"formula": "Sb2AsS2", "space_group": "C2/m", "lattice_lengths_A": [10.871, 3.943, 12.561], "face": "(20-1)", "cells_in_the_ending": 1, "outer_planes_before_relaxing": "Sb₂AsS, S at 0.5 Å, SbAsS₂ at 2.6 Å, Sb at 2.9 Å", "on_the_relaxed_bare_face": "each element's outermost atom lies at a depth of 0.0 Å for Sb, 0.2 Å for S and 0.2 Å for As", "note": "The lattice lengths are the unstrained crystal's, and the bare levels the strained film's.", "hse06_gap_eV": 0.61, "r2scan_rvv10_gap_without_spin_orbit_coupling_eV": 0.35, "spin_orbit_coupling_included": true, "bare_ionisation_energy_eV": 4.52, "bare_electron_affinity_eV": 3.91}, "fit": "2 cells of Sb₂AsS₂(20-1) on 4 of BaTiO₃(110), with [010] along [001], in 90.8 Å² and 240 atoms; the film is strained by +2.4% and −1.7% in the plane and −0.3% along its normal", "values": {"valence_offset_eV": 2.94, "conduction_offset_eV": 0.26, "work_of_separation_J_per_m2": 0.53, "shortest_distance_across_A": 2.28, "interface_dipole_eV": 0.55, "alignment": "staggered (type II), with the lower conduction edge in BaTiO₃ and the higher valence edge in Sb₂AsS₂"}, "standard_errors": {"valence_offset_eV": 0.2, "conduction_offset_eV": 0.2, "interface_dipole_eV": 0.2}, "definitions": {"valence_offset_eV": "The film's valence edge less the substrate's.", "conduction_offset_eV": "The film's conduction edge less the substrate's.", "work_of_separation_J_per_m2": "The energy to part the interface into two relaxed slabs, with the film still strained.", "shortest_distance_across_A": "The shortest distance between an atom of the substrate and one of the film.", "interface_dipole_eV": "How far joining raises the film's levels against the substrate's, from where a common vacuum level puts them.", "standard_errors": "Rough allowances for tied endings, a field in a slab, charge in r²SCAN's bands or a semimetal's gap on the k-mesh. They aren't statistical, and leave out the method's own error."}, "search": ["the learned potential PET-MAD, with D3's dispersion, relaxed 32 placings, and has a work of separation of 0.61 J/m² for this one", "BaTiO₃ ends, before relaxing and in one cell of its face, in O, BaTiO at 1.4 Å, O₂ at 2.8 Å (the cut goes through a plane of O₂, and leaves it partly filled, with O)", "Sb₂AsS₂ ends, before relaxing and in one cell of its face, in Sb₂AsS, S at 0.5 Å, SbAsS₂ at 2.6 Å, Sb at 2.9 Å"], "other_endings": [], "bonding": "shortest distance across 2.28 Å (Sb–O, the film's atom first); contacts within 1.17 times their covalent radii and 0.7 Å of both atoms' shortest: Sb–O 1.1 per nm² at 2.28 Å, S–Ba 3.3 per nm² at 3.41–3.73 Å, Sb–Ba 1.1 per nm² at 3.51 Å", "structure": {"cell_A": [[4.038, 0.0, 0.0], [0.0, 22.493, 0.0], [0.0, 0.0, 60.48]], "symbols": "O Ba Ti O O O Ba Ti O O O Ba Ti O O O Ba Ti O O O Ba Ti O O O Ba Ti O O O Ba Ti O O O Ba Ti O O O Ba Ti O O O Ba Ti O O O Ba Ti O O O Ba Ti O O O Ba Ti O O O Ba Ti O O O Ba Ti O O O Ba Ti O O O Ba Ti O O O Ba Ti O O O Ba Ti O O O Ba Ti O O O Ba Ti O O O Ba Ti O O O Ba Ti O O O Ba Ti O O O Ba Ti O O O Ba Ti O O O Ba Ti O O O Ba Ti O O Sb S As Sb S S Sb As S Sb Sb S As Sb S S Sb As S Sb Sb S As Sb S S Sb As S Sb Sb S As Sb S S Sb As S Sb Sb S As Sb S S Sb As S Sb Sb S As Sb S S Sb As S Sb Sb S As Sb S S Sb As S Sb Sb S As Sb S S Sb As S Sb Sb S As Sb S S Sb As S Sb Sb S As Sb S S Sb As S Sb", "substrate_atoms": 140, "positions_from_the_learned_potential_A": [[1.97, 1.4, 7.35], [4.04, 22.49, 8.37], [2.06, 2.59, 8.61], [3.96, 2.93, 8.53], [1.96, 4.35, 9.85], [1.98, 1.46, 10.02], [0.02, 2.79, 11.37], [2.1, 22.41, 11.32], [3.95, 22.48, 11.32], [1.97, 1.41, 12.75], [1.97, 4.22, 12.75], [0.01, 0.0, 14.15], [2.09, 2.81, 14.15], [3.95, 2.81, 14.15], [1.97, 4.22, 15.56], [1.97, 1.41, 15.56], [0.01, 2.81, 16.97], [2.09, 0.0, 16.97], [3.95, 0.0, 16.97], [1.97, 1.41, 18.37], [1.97, 4.22, 18.37], [0.01, 0.0, 19.78], [2.09, 2.81, 19.78], [3.95, 2.81, 19.78], [1.98, 4.24, 21.26], [1.97, 1.45, 21.18], [0.01, 2.83, 22.53], [2.1, 22.45, 22.6], [3.94, 0.04, 22.64], [1.98, 1.53, 23.92], [1.92, 4.42, 24.18], [4.02, 0.06, 25.58], [2.08, 2.76, 25.21], [3.92, 2.99, 25.35], [1.92, 1.58, 26.61], [1.97, 7.02, 7.35], [4.04, 5.62, 8.37], [2.06, 8.22, 8.61], [3.96, 8.55, 8.53], [1.96, 9.98, 9.85], [1.98, 7.08, 10.02], [0.02, 8.41, 11.37], [2.1, 5.54, 11.32], [3.95, 5.61, 11.32], [1.97, 7.03, 12.75], [1.97, 9.84, 12.75], [0.01, 5.62, 14.15], [2.09, 8.43, 14.15], [3.95, 8.43, 14.15], [1.97, 9.84, 15.56], [1.97, 7.03, 15.56], [0.01, 8.43, 16.97], [2.09, 5.62, 16.97], [3.95, 5.62, 16.97], [1.97, 7.03, 18.37], [1.97, 9.84, 18.37], [0.01, 5.62, 19.78], [2.09, 8.43, 19.78], [3.95, 8.43, 19.78], [1.98, 9.84, 21.23], [1.97, 7.04, 21.2], [0.02, 8.46, 22.55], [2.1, 5.61, 22.6], [3.93, 5.65, 22.65], [1.97, 7.11, 23.95], [1.93, 10.02, 24.12], [4.0, 5.69, 25.73], [2.08, 8.37, 25.23], [3.93, 8.59, 25.34], [1.88, 7.32, 26.68], [1.97, 12.64, 7.35], [4.04, 11.24, 8.37], [2.06, 13.84, 8.61], [3.96, 14.17, 8.53], [1.96, 15.6, 9.85], [1.98, 12.7, 10.02], [0.02, 14.04, 11.37], [2.1, 11.16, 11.32], [3.95, 11.24, 11.32], [1.97, 12.65, 12.75], [1.97, 15.46, 12.75], [0.01, 11.25, 14.15], [2.09, 14.06, 14.15], [3.95, 14.06, 14.15], [1.97, 15.46, 15.56], [1.97, 12.65, 15.56], [0.01, 14.06, 16.97], [2.09, 11.25, 16.97], [3.95, 11.25, 16.97], [1.97, 12.65, 18.37], [1.97, 15.46, 18.37], [0.01, 11.25, 19.78], [2.09, 14.06, 19.78], [3.95, 14.06, 19.78], [1.98, 15.48, 21.24], [1.97, 12.66, 21.17], [0.02, 14.09, 22.57], [2.11, 11.24, 22.6], [3.93, 11.27, 22.62], [1.99, 12.76, 23.89], [1.95, 15.67, 24.13], [4.03, 11.27, 25.68], [2.07, 13.91, 25.29], [3.97, 14.21, 25.4], [1.98, 12.72, 26.56], [1.97, 18.27, 7.35], [4.04, 16.86, 8.37], [2.06, 19.46, 8.61], [3.96, 19.8, 8.53], [1.96, 21.22, 9.85], [1.98, 18.33, 10.02], [0.02, 19.66, 11.37], [2.1, 16.79, 11.32], [3.95, 16.86, 11.32], [1.97, 18.28, 12.75], [1.97, 21.09, 12.75], [0.01, 16.87, 14.15], [2.09, 19.68, 14.15], [3.95, 19.68, 14.15], [1.97, 21.09, 15.56], [1.97, 18.28, 15.56], [0.01, 19.68, 16.97], [2.09, 16.87, 16.97], [3.95, 16.87, 16.97], [1.97, 18.28, 18.37], [1.97, 21.09, 18.37], [0.01, 16.87, 19.78], [2.09, 19.68, 19.78], [3.95, 19.68, 19.78], [1.98, 21.13, 21.25], [1.97, 18.33, 21.17], [0.02, 19.68, 22.54], [2.11, 16.82, 22.64], [3.94, 16.9, 22.62], [1.98, 18.39, 23.91], [1.94, 21.3, 24.13], [4.03, 16.89, 25.79], [2.08, 19.56, 25.26], [3.95, 19.86, 25.37], [1.96, 18.4, 26.61], [2.09, 5.97, 53.13], [0.07, 8.78, 52.96], [0.07, 4.18, 52.95], [0.07, 22.0, 52.94], [2.09, 1.32, 52.7], [2.09, 6.67, 50.78], [0.07, 8.49, 50.55], [0.06, 3.81, 50.55], [0.07, 21.71, 50.52], [2.09, 2.03, 50.32], [0.07, 5.86, 47.8], [2.09, 8.7, 47.56], [2.09, 4.08, 47.54], [2.09, 21.94, 47.53], [0.07, 1.24, 47.28], [0.07, 6.56, 45.41], [2.09, 8.34, 45.14], [2.09, 3.71, 45.13], [2.09, 21.58, 45.11], [0.07, 1.93, 44.87], [2.09, 5.75, 42.38], [0.07, 8.59, 42.13], [0.07, 3.96, 42.12], [0.07, 21.83, 42.11], [2.09, 1.13, 41.86], [2.09, 6.45, 39.99], [0.07, 8.23, 39.72], [0.07, 3.6, 39.71], [0.07, 21.47, 39.69], [2.09, 1.82, 39.45], [0.07, 5.63, 36.96], [2.09, 8.48, 36.71], [2.09, 3.85, 36.7], [2.09, 21.71, 36.69], [0.07, 1.02, 36.44], [0.07, 6.34, 34.57], [2.09, 8.12, 34.3], [2.09, 3.49, 34.29], [2.09, 21.35, 34.27], [0.07, 1.71, 34.03], [2.09, 5.46, 31.52], [0.23, 8.31, 31.15], [0.06, 3.68, 31.25], [3.97, 21.7, 31.38], [2.05, 0.96, 31.37], [2.21, 6.02, 29.11], [0.68, 7.93, 28.64], [0.06, 3.31, 28.85], [0.04, 21.42, 28.88], [2.06, 1.49, 28.78], [0.07, 17.21, 53.13], [2.09, 20.03, 52.96], [2.09, 15.43, 52.95], [2.09, 10.76, 52.94], [0.07, 12.57, 52.7], [0.07, 17.92, 50.78], [2.09, 19.74, 50.55], [2.08, 15.06, 50.55], [2.09, 10.46, 50.52], [0.07, 13.27, 50.32], [2.09, 17.1, 47.8], [0.07, 19.95, 47.56], [0.07, 15.32, 47.54], [0.07, 10.69, 47.53], [2.09, 12.48, 47.28], [2.09, 17.8, 45.41], [0.07, 19.59, 45.14], [0.07, 14.96, 45.13], [0.07, 10.33, 45.11], [2.09, 13.18, 44.87], [0.07, 16.99, 42.38], [2.09, 19.84, 42.13], [2.09, 15.21, 42.12], [2.09, 10.58, 42.11], [0.07, 12.37, 41.86], [0.07, 17.69, 39.99], [2.09, 19.48, 39.72], [2.09, 14.85, 39.71], [2.09, 10.22, 39.69], [0.07, 13.06, 39.45], [2.09, 16.88, 36.96], [0.07, 19.73, 36.71], [0.07, 15.1, 36.7], [0.07, 10.47, 36.69], [2.09, 12.26, 36.44], [2.09, 17.58, 34.57], [0.07, 19.37, 34.3], [0.07, 14.74, 34.29], [0.07, 10.11, 34.27], [2.09, 12.95, 34.03], [0.04, 16.93, 31.53], [2.07, 19.64, 31.41], [2.06, 15.15, 31.28], [2.5, 10.21, 31.1], [0.15, 12.16, 31.07], [0.03, 17.59, 29.12], [2.02, 19.4, 28.95], [2.06, 14.75, 28.88], [2.21, 9.99, 28.62], [0.04, 12.98, 28.76]], "relaxed_positions_A": [[1.97, 1.4, 7.35], [4.04, 22.49, 8.37], [2.06, 2.59, 8.61], [3.96, 2.93, 8.53], [1.96, 4.35, 9.85], [1.98, 1.46, 10.02], [0.02, 2.79, 11.37], [2.1, 22.41, 11.32], [3.95, 22.48, 11.32], [1.97, 1.41, 12.75], [1.97, 4.22, 12.75], [0.01, 0.0, 14.15], [2.09, 2.81, 14.15], [3.95, 2.81, 14.15], [1.97, 4.22, 15.56], [1.97, 1.41, 15.56], [0.01, 2.81, 16.97], [2.09, 0.0, 16.97], [3.95, 0.0, 16.97], [1.97, 1.41, 18.37], [1.97, 4.22, 18.37], [0.01, 0.0, 19.78], [2.09, 2.81, 19.78], [3.95, 2.81, 19.78], [1.97, 4.24, 21.23], [1.97, 1.45, 21.16], [0.01, 2.84, 22.53], [2.1, 22.45, 22.6], [3.94, 0.04, 22.62], [1.97, 1.53, 23.89], [1.92, 4.44, 24.14], [4.02, 0.06, 25.59], [2.07, 2.74, 25.21], [3.93, 2.97, 25.31], [1.91, 1.57, 26.57], [1.97, 7.02, 7.35], [4.04, 5.62, 8.37], [2.06, 8.22, 8.61], [3.96, 8.55, 8.53], [1.96, 9.98, 9.85], [1.98, 7.08, 10.02], [0.02, 8.41, 11.37], [2.1, 5.54, 11.32], [3.95, 5.61, 11.32], [1.97, 7.03, 12.75], [1.97, 9.84, 12.75], [0.01, 5.62, 14.15], [2.09, 8.43, 14.15], [3.95, 8.43, 14.15], [1.97, 9.84, 15.56], [1.97, 7.03, 15.56], [0.01, 8.43, 16.97], [2.09, 5.62, 16.97], [3.95, 5.62, 16.97], [1.97, 7.03, 18.37], [1.97, 9.84, 18.37], [0.01, 5.62, 19.78], [2.09, 8.43, 19.78], [3.95, 8.43, 19.78], [1.98, 9.85, 21.22], [1.96, 7.06, 21.16], [0.01, 8.46, 22.55], [2.1, 5.6, 22.61], [3.93, 5.65, 22.61], [1.98, 7.14, 23.89], [1.94, 10.04, 24.1], [4.0, 5.69, 25.73], [2.06, 8.33, 25.24], [3.95, 8.58, 25.32], [1.92, 7.21, 26.59], [1.97, 12.64, 7.35], [4.04, 11.24, 8.37], [2.06, 13.84, 8.61], [3.96, 14.17, 8.53], [1.96, 15.6, 9.85], [1.98, 12.7, 10.02], [0.02, 14.04, 11.37], [2.1, 11.16, 11.32], [3.95, 11.24, 11.32], [1.97, 12.65, 12.75], [1.97, 15.46, 12.75], [0.01, 11.25, 14.15], [2.09, 14.06, 14.15], [3.95, 14.06, 14.15], [1.97, 15.46, 15.56], [1.97, 12.65, 15.56], [0.01, 14.06, 16.97], [2.09, 11.25, 16.97], [3.95, 11.25, 16.97], [1.97, 12.65, 18.37], [1.97, 15.46, 18.37], [0.01, 11.25, 19.78], [2.09, 14.06, 19.78], [3.95, 14.06, 19.78], [1.98, 15.48, 21.22], [1.97, 12.68, 21.15], [0.01, 14.09, 22.57], [2.11, 11.23, 22.6], [3.94, 11.28, 22.6], [1.99, 12.77, 23.87], [1.96, 15.68, 24.12], [4.03, 11.25, 25.67], [2.05, 13.91, 25.28], [3.98, 14.19, 25.38], [1.98, 12.69, 26.53], [1.97, 18.27, 7.35], [4.04, 16.86, 8.37], [2.06, 19.46, 8.61], [3.96, 19.8, 8.53], [1.96, 21.22, 9.85], [1.98, 18.33, 10.02], [0.02, 19.66, 11.37], [2.1, 16.79, 11.32], [3.95, 16.86, 11.32], [1.97, 18.28, 12.75], [1.97, 21.09, 12.75], [0.01, 16.87, 14.15], [2.09, 19.68, 14.15], [3.95, 19.68, 14.15], [1.97, 21.09, 15.56], [1.97, 18.28, 15.56], [0.01, 19.68, 16.97], [2.09, 16.87, 16.97], [3.95, 16.87, 16.97], [1.97, 18.28, 18.37], [1.97, 21.09, 18.37], [0.01, 16.87, 19.78], [2.09, 19.68, 19.78], [3.95, 19.68, 19.78], [1.98, 21.13, 21.23], [1.97, 18.33, 21.14], [0.01, 19.68, 22.55], [2.11, 16.82, 22.64], [3.94, 16.9, 22.6], [1.99, 18.41, 23.86], [1.95, 21.3, 24.12], [4.02, 16.87, 25.82], [2.06, 19.53, 25.25], [3.96, 19.84, 25.36], [1.97, 18.34, 26.55], [2.1, 6.0, 53.19], [0.08, 8.81, 53.01], [0.08, 4.21, 53.01], [0.08, 22.03, 52.99], [2.1, 1.35, 52.76], [2.11, 6.7, 50.84], [0.08, 8.52, 50.6], [0.08, 3.84, 50.61], [0.09, 21.74, 50.58], [2.1, 2.06, 50.38], [0.09, 5.89, 47.86], [2.1, 8.73, 47.61], [2.1, 4.11, 47.6], [2.11, 21.97, 47.58], [0.09, 1.27, 47.33], [0.08, 6.59, 45.46], [2.1, 8.38, 45.2], [2.1, 3.74, 45.18], [2.1, 21.61, 45.17], [0.09, 1.96, 44.93], [2.1, 5.78, 42.44], [0.09, 8.62, 42.19], [0.08, 4.0, 42.18], [0.09, 21.86, 42.16], [2.11, 1.16, 41.91], [2.1, 6.48, 40.04], [0.08, 8.27, 39.77], [0.08, 3.63, 39.76], [0.08, 21.5, 39.75], [2.1, 1.85, 39.51], [0.09, 5.67, 37.02], [2.1, 8.51, 36.77], [2.1, 3.89, 36.76], [2.11, 21.75, 36.74], [0.09, 1.05, 36.49], [0.08, 6.37, 34.62], [2.1, 8.15, 34.35], [2.1, 3.52, 34.34], [2.1, 21.39, 34.33], [0.09, 1.74, 34.09], [2.11, 5.46, 31.61], [0.2, 8.37, 31.21], [0.09, 3.69, 31.29], [3.97, 21.69, 31.41], [2.07, 0.97, 31.39], [2.23, 6.1, 29.21], [0.57, 7.93, 28.79], [0.08, 3.36, 28.88], [0.05, 21.4, 28.93], [2.09, 1.51, 28.85], [0.09, 17.24, 53.19], [2.1, 20.06, 53.01], [2.1, 15.46, 53.01], [2.1, 10.79, 52.99], [0.08, 12.6, 52.76], [0.09, 17.95, 50.84], [2.1, 19.77, 50.6], [2.1, 15.09, 50.61], [2.11, 10.49, 50.58], [0.08, 13.31, 50.38], [2.1, 17.13, 47.86], [0.09, 19.98, 47.61], [0.08, 15.35, 47.6], [0.09, 10.72, 47.58], [2.11, 12.52, 47.33], [2.1, 17.84, 45.46], [0.08, 19.62, 45.2], [0.08, 14.99, 45.18], [0.08, 10.36, 45.17], [2.1, 13.21, 44.93], [0.09, 17.02, 42.44], [2.1, 19.87, 42.19], [2.1, 15.24, 42.18], [2.11, 10.61, 42.16], [0.09, 12.41, 41.91], [0.08, 17.72, 40.04], [2.1, 19.51, 39.77], [2.1, 14.88, 39.76], [2.1, 10.25, 39.75], [0.09, 13.1, 39.51], [2.1, 16.91, 37.02], [0.09, 19.76, 36.77], [0.08, 15.13, 36.76], [0.09, 10.5, 36.74], [2.11, 12.3, 36.49], [2.1, 17.61, 34.62], [0.08, 19.4, 34.35], [0.08, 14.77, 34.34], [0.08, 10.14, 34.33], [2.1, 12.99, 34.09], [0.05, 16.87, 31.56], [2.08, 19.65, 31.43], [2.07, 15.1, 31.26], [2.44, 10.28, 31.13], [0.15, 12.2, 31.06], [0.05, 17.56, 29.16], [2.02, 19.39, 29.01], [2.08, 14.75, 28.85], [2.18, 9.99, 28.67], [0.07, 12.96, 28.74]], "largest_force_eV_per_A": 0.018}, "notes_on_the_results": {"warnings": ["BaTiO₃'s bare levels, and so the dipole, are those of its partly filled plane, and may be far from a real surface's. So may the line-up, where the crystals hardly bond.", "In r²SCAN's narrower gaps the two crystals' bands overlap, so charge that passes between them may make the offsets too small."]}, "run_times": ["structure search with the learned potential PET-MAD and D3 (240 atoms): 638 s on 16 vCPUs (AMD EPYC).", "r²SCAN+rVV10 potentials and edges of a bulk crystal in our DFT code, 2 runs (5 to 10 atoms): 7 s each on 16 vCPUs (AMD EPYC, Intel Xeon).", "HSE06 band edges of a bulk crystal in our DFT code, 2 runs (5 to 10 atoms): 13 to 14 s each on 16 vCPUs (AMD EPYC, Intel Xeon).", "r²SCAN+rVV10 relaxation of a slab in our DFT code, 3 runs (100 to 240 atoms): 411 to 1,859 s each on 16 vCPUs (Intel Xeon).", "r²SCAN+rVV10 single point of a slab in our DFT code (240 atoms): 684 s on 60 vCPUs (Intel Xeon).", "r²SCAN+rVV10 single point of a slab in our DFT code, 2 runs (100 to 140 atoms): 131 to 216 s each on 16 vCPUs (Intel Xeon)."]}